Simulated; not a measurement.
{"formula": "YPd4Ge12", "space_group": "Im-3", "property": "Bader charges", "method": {"name": "r²SCAN, with Bader's analysis of the density", "program": "our DFT code", "known_error": "In our tests on over 100 crystals, our DFT code's and VASP's mean charges of an element differed by 0.01 e in the median, and by about 0.3 e at most, in perchlorates, where our DFT code's match a calculation with all the electrons."}, "notes": ["A Bader charge is not an oxidation state: in a salt it's usually smaller, and in an alloy it also counts how the atoms share the space.", "Our own script averages the atoms' charges, and gives any maximum of the density on a bond between two like atoms of a non-metal or metalloid to those atoms.", "Electrons between the atoms, as in an electride, count as an atom's unless the density has a maximum there."], "values": {"mean_charges_e": {"Y": 1.78, "Pd": -0.67, "Ge": 0.08}, "mean_basin_volumes_Å3": {"Y": 17.7, "Pd": 19.2, "Ge": 18.8}}, "structure": {"cell": {"a": 8.623}, "sites": [["Y", "2a", 0, 0, 0], ["Pd", "8c", 0.25, 0.25, 0.25], ["Ge", "24g", 0, 0.1508, 0.3541]], "relaxed_in": "r²SCAN", "starting_structure": "a guess, made by putting other elements into a known structure and scaling its cell"}, "ground_state": {"method": "r²SCAN", "program": "our DFT code", "energy_above_hull_meV_per_atom": 149, "magnetic_order": "none"}, "run_times": {"this_property": ["Our DFT code, r²SCAN single point with Bader charges (17 atoms, 256 k-points): 93 s on 4 vCPUs (Intel Xeon)."]}}